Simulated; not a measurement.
{"material": "I4/m Ba₂CaWO₆(112) on P2₁/m TiS₃(001)", "family": "junctions of semiconductors and insulators", "design": {"substrate": "TiS3", "film": "Ba2CaWO6", "fit": 1}, "method": "One abrupt interface between two stoichiometric slabs in vacuum, at 0 K, with the film strained to the substrate. Indices are on the axes of each space group's standard setting. Each crystal was relaxed beforehand in r²SCAN+rVV10 in VASP. The learned potential PET-MAD ranked its faces and endings, and with D3 chose the arrangement, and but for magnetic metals and some other magnets set the film's thinning and inner displacements and each slab's far face, which DFT holds as they are. r²SCAN+rVV10 in our DFT code (PAW, 480 eV, dipole correction) relaxed up to 6 Å on each side of the interface, and the same atoms of each slab alone, for up to three pairs of endings. The values are those of the pair with the highest work of separation less the cost of its two cuts, which is the potential's less what the bare slabs gain in DFT. Band edges are those of the unstrained bulk crystals in HSE06, plus any spin–orbit shift from r²SCAN in VASP, lined up by the atoms' potentials in each slab's middle, and followed to the interface along any field there.", "check_against_measurements": {"summary": "The valence offsets were compared with published measurements on 103 pairs, whatever face was measured, and the conduction offsets on 40, many of them derived from measured gaps. They were 0.91 and 0.93 eV off (root mean square). Half of the valence offsets were within 0.38 eV, but 19 missed by over 1 eV, and the worst by 3.9 eV. Sorted afterwards, those with a face that is said to be made neutral by a partly filled plane, or with a warning of a field, did no better than predicting no change, and those with a gap of over 6 eV were about 1.2 eV off. The work and the dipole are unchecked. About a fifth of the library was added after this comparison: most of its magnets, ordered alloys and semimetals, every crystal of over 24 atoms, and those with Pr, Nd or a noble gas.", "properties": {"valence offset": {"bar": "missed, with a mean error in a change of 0.92 eV, against a bar of 0.35 and 1.76 for predicting no change", "least_change_taken_as_resolved": "0.95 eV"}, "conduction offset": {"bar": "missed, with a mean error in a change of 0.70 eV, against a bar of 0.35 and 1.42 for predicting no change", "least_change_taken_as_resolved": "0.95 eV"}}}, "known_limit": "Our DFT code often warns that a k-mesh, which is shifted off Γ, lacks the crystal's symmetry. For 107 bulk crystals with that warning, the HSE06 gaps were within 0.1 eV of VASP's. Its effect on the slabs is untested.", "warnings": ["Nothing tests how far the two crystals would react in time, or whether this interface could be grown. Other faces, endings or oxygen contents can give very different values."], "caution": "Some of these results are doubtful; see the notes after them.", "substrate": {"formula": "TiS3", "space_group": "P2_1/m", "lattice_lengths_A": [4.988, 3.403, 8.81], "face": "(001)", "cells_in_the_ending": 1, "outer_planes_before_relaxing": "S₂, Ti at 1.5 Å, S at 2.4 Å", "on_the_relaxed_bare_face": "each element's outermost atom lies at a depth of 0.0 Å for S and 1.5 Å for Ti", "hse06_gap_eV": 1.09, "r2scan_rvv10_gap_without_spin_orbit_coupling_eV": 0.49, "spin_orbit_coupling_included": false, "bare_ionisation_energy_eV": 5.85, "bare_electron_affinity_eV": 4.76}, "film": {"formula": "Ba2CaWO6", "space_group": "I4/m", "lattice_lengths_A": [5.925, 5.925, 8.382], "face": "(112)", "cells_in_the_ending": 1, "outer_planes_before_relaxing": "O₂, Ba₂CaWO₂ at 1.6 Å, O₄ at 3.1 Å (the cut goes through a plane of O₄, and leaves it partly filled, with O₂)", "on_the_relaxed_bare_face": "each element's outermost atom lies at a depth of 0.0 Å for O, 0.9 Å for Ca, 1.0 Å for Ba and 1.3 Å for W", "note": "The lattice lengths are the unstrained crystal's, and the bare levels the strained film's.", "hse06_gap_eV": 4.25, "r2scan_rvv10_gap_without_spin_orbit_coupling_eV": 3.27, "spin_orbit_coupling_included": true, "bare_ionisation_energy_eV": 7.01, "bare_electron_affinity_eV": 2.76}, "fit": "1 cell of Ba₂CaWO₆(112) on 3 of TiS₃(001), with [11-1] along [1-10], in 50.9 Å² and 142 atoms; the film is strained by +3.1% and −0.5% in the plane and −0.8% along its normal", "values": {"valence_offset_eV": -2.86, "conduction_offset_eV": 0.3, "work_of_separation_J_per_m2": 0.52, "shortest_distance_across_A": 1.64, "interface_dipole_eV": -1.7, "alignment": "straddling (type I), with the lower conduction edge in TiS₃ and the higher valence edge in TiS₃"}, "standard_errors": {}, "definitions": {"valence_offset_eV": "The film's valence edge less the substrate's.", "conduction_offset_eV": "The film's conduction edge less the substrate's.", "work_of_separation_J_per_m2": "The energy to part the interface into two relaxed slabs, with the film still strained.", "shortest_distance_across_A": "The shortest distance between an atom of the substrate and one of the film.", "interface_dipole_eV": "How far joining raises the film's levels against the substrate's, from where a common vacuum level puts them."}, "search": ["the learned potential PET-MAD, with D3's dispersion, relaxed 32 placings of 2 pairs of endings, and has a work of separation of 0.59 J/m² for this one", "TiS₃ ends, before relaxing and in one cell of its face, in S₂, Ti at 1.5 Å, S at 2.4 Å", "Ba₂CaWO₆ ends, before relaxing and in one cell of its face, in O₂, Ba₂CaWO₂ at 1.6 Å, O₄ at 3.1 Å (the cut goes through a plane of O₄, and leaves it partly filled, with O₂)"], "other_endings": ["in the same DFT with Ba₂CaWO₆ ending in O₂, Ba₂CaWO₂ at 1.4 Å, O₄ at 2.8 Å (the cut goes through a plane of O₄, and leaves it partly filled, with O₂), which ranks 0.10 J/m² behind: valence offset −0.74 eV, conduction offset +2.42 eV, dipole −0.07 eV and work of separation 0.37 J/m², with a bare ionisation energy of 6.51 eV for Ba₂CaWO₆ and O–S nearest across (its joined cell's furthest atom, of Ba, moved 0.33 Å)"], "bonding": "shortest distance across 1.64 Å (O–S, the film's atom first); contacts within 1.17 times their covalent radii and 0.7 Å of both atoms' shortest: O–S 2.0 per nm² at 1.64 Å, Ca–S 2.0 per nm² at 2.97 Å, Ba–S 5.9 per nm² at 3.14–3.46 Å", "structure": {"cell_A": [[3.403, 4.988, 0.0], [-6.806, 4.988, 0.0], [0.0, 0.0, 60.48]], "symbols": "S S Ti S S Ti S S S S Ti S S Ti S S S S Ti S S Ti S S S S Ti S S Ti S S S S Ti S S Ti S S S S Ti S S Ti S S S S Ti S S Ti S S S S Ti S S Ti S S S S Ti S S Ti S S O O O Ba Ba Ca W O O O O O O Ba Ba Ca W O O O O O O Ba Ba Ca W O O O O O O Ba Ba Ca W O O O O O O Ba Ba Ca W O O O O O O Ba Ba Ca W O O O O O O Ba Ba Ca W O O O", "substrate_atoms": 72, "positions_from_the_learned_potential_A": [[-5.95, 4.88, 7.76], [-2.56, 6.91, 7.76], [-0.85, 5.89, 9.26], [-4.25, 3.4, 10.16], [-2.55, 5.89, 11.02], [-2.55, 8.38, 11.92], [-0.85, 7.36, 13.41], [-4.25, 4.4, 13.43], [-2.55, 6.02, 16.47], [-2.55, 8.05, 16.49], [-0.85, 7.02, 17.98], [-4.25, 4.53, 18.88], [-2.55, 7.02, 19.76], [-5.96, 4.53, 20.65], [-4.25, 3.51, 22.14], [-0.85, 5.53, 22.17], [-2.55, 7.16, 25.2], [-2.55, 9.18, 25.23], [-4.25, 3.17, 26.72], [-0.86, 5.66, 27.63], [-2.56, 8.15, 28.49], [-2.57, 5.66, 29.39], [-4.2, 4.74, 31.03], [-0.98, 6.77, 30.84], [0.86, 4.88, 7.76], [0.84, 1.92, 7.76], [-4.25, 5.89, 9.26], [-4.25, 8.39, 10.16], [-5.95, 5.89, 11.02], [0.85, 3.39, 11.92], [-4.25, 7.36, 13.41], [2.55, 4.4, 13.43], [-5.96, 6.02, 16.47], [0.85, 3.06, 16.49], [-4.25, 7.02, 17.98], [2.55, 4.53, 18.88], [0.85, 2.03, 19.76], [0.85, 4.53, 20.65], [-4.25, 8.49, 22.14], [-4.25, 5.53, 22.17], [0.85, 2.17, 25.2], [0.85, 4.2, 25.23], [-4.25, 8.16, 26.72], [-4.18, 5.64, 27.54], [0.84, 3.16, 28.52], [-5.83, 5.64, 29.2], [2.63, 4.83, 30.84], [-4.4, 6.76, 30.72], [-2.55, 4.88, 7.76], [-2.56, 1.92, 7.76], [-0.85, 0.9, 9.26], [-0.85, 3.4, 10.16], [0.85, 5.89, 11.02], [-2.55, 3.39, 11.92], [-0.85, 2.37, 13.41], [-0.85, 4.4, 13.43], [0.85, 6.02, 16.47], [-2.55, 3.06, 16.49], [-0.85, 2.03, 17.98], [-0.85, 4.53, 18.88], [-2.55, 2.03, 19.76], [-2.55, 4.53, 20.65], [-0.85, 3.51, 22.14], [2.55, 5.53, 22.17], [-2.55, 2.17, 25.2], [-2.55, 4.2, 25.23], [-0.85, 3.17, 26.72], [-0.86, 0.7, 27.62], [-2.55, 3.18, 28.51], [0.8, 5.75, 29.39], [-0.74, 4.74, 31.02], [-1.11, 1.86, 31.13], [0.8, 5.69, 52.72], [-4.59, 5.23, 52.7], [1.43, 2.49, 51.52], [-0.36, 7.56, 51.71], [2.92, 5.2, 51.71], [-0.3, 4.07, 51.79], [-3.92, 6.25, 51.38], [-2.24, 5.35, 51.46], [-4.49, 5.46, 49.87], [-2.9, 7.8, 50.83], [-1.42, 2.42, 50.11], [0.46, 5.06, 49.91], [-0.36, 7.39, 48.74], [1.11, 2.64, 48.62], [-2.08, 4.98, 48.59], [-2.19, 8.78, 48.71], [1.23, 6.3, 48.72], [2.85, 5.25, 48.65], [0.46, 5.2, 47.31], [-1.44, 2.5, 47.34], [-3.09, 7.41, 47.12], [-4.59, 5.12, 47.08], [1.34, 2.39, 45.8], [-0.47, 7.53, 45.75], [2.94, 5.08, 45.74], [-0.47, 3.81, 45.74], [-3.87, 6.3, 45.74], [-2.27, 5.23, 45.68], [-4.64, 5.2, 44.37], [-3.14, 7.48, 44.41], [-1.39, 2.42, 44.18], [0.51, 5.12, 44.14], [-0.37, 7.37, 42.86], [1.23, 2.54, 42.81], [-2.17, 5.08, 42.8], [-2.17, 8.8, 42.8], [1.23, 6.3, 42.8], [2.84, 5.23, 42.75], [0.46, 5.2, 41.43], [-1.44, 2.49, 41.47], [-3.09, 7.4, 41.24], [-4.6, 5.12, 41.2], [1.34, 2.38, 39.92], [-0.47, 7.53, 39.87], [2.94, 5.08, 39.86], [-0.47, 3.81, 39.87], [-3.87, 6.3, 39.87], [-2.27, 5.23, 39.81], [-4.65, 5.2, 38.49], [-3.14, 7.48, 38.53], [-1.39, 2.41, 38.3], [0.51, 5.12, 38.26], [-0.36, 7.34, 36.92], [1.15, 2.6, 37.08], [-2.08, 4.98, 37.04], [-2.14, 8.8, 36.97], [1.25, 6.3, 36.9], [2.84, 5.21, 36.87], [0.51, 5.19, 35.46], [-1.38, 2.51, 35.61], [-3.3, 7.13, 35.84], [-4.8, 4.84, 34.97], [1.33, 2.23, 34.07], [-0.45, 7.56, 33.97], [3.0, 5.07, 34.04], [-0.49, 3.74, 33.9], [-3.78, 6.39, 34.28], [-2.36, 5.15, 34.1], [-2.98, 7.6, 33.2], [-1.62, 2.08, 32.64]], "relaxed_positions_A": [[-5.95, 4.88, 7.76], [-2.56, 6.91, 7.76], [-0.85, 5.89, 9.26], [-4.25, 3.4, 10.16], [-2.55, 5.89, 11.02], [-2.55, 8.38, 11.92], [-0.85, 7.36, 13.41], [-4.25, 4.4, 13.43], [-2.55, 6.02, 16.47], [-2.55, 8.05, 16.49], [-0.85, 7.02, 17.98], [-4.25, 4.53, 18.88], [-2.55, 7.02, 19.76], [-5.96, 4.53, 20.65], [-4.25, 3.51, 22.14], [-0.85, 5.53, 22.17], [-2.55, 7.16, 25.2], [-2.55, 9.18, 25.23], [-4.25, 3.17, 26.72], [-0.85, 5.65, 27.64], [-2.56, 8.13, 28.48], [-2.57, 5.66, 29.4], [-4.26, 4.58, 30.93], [-0.82, 6.75, 30.79], [0.86, 4.88, 7.76], [0.84, 1.92, 7.76], [-4.25, 5.89, 9.26], [-4.25, 8.39, 10.16], [-5.95, 5.89, 11.02], [0.85, 3.39, 11.92], [-4.25, 7.36, 13.41], [2.55, 4.4, 13.43], [-5.96, 6.02, 16.47], [0.85, 3.06, 16.49], [-4.25, 7.02, 17.98], [2.55, 4.53, 18.88], [0.85, 2.03, 19.76], [0.85, 4.53, 20.65], [-4.25, 8.49, 22.14], [-4.25, 5.53, 22.17], [0.85, 2.17, 25.2], [0.85, 4.2, 25.23], [-4.25, 8.16, 26.72], [-4.29, 5.65, 27.67], [0.84, 3.15, 28.47], [-6.02, 5.63, 29.49], [2.48, 4.4, 30.82], [-4.3, 6.71, 30.91], [-2.55, 4.88, 7.76], [-2.56, 1.92, 7.76], [-0.85, 0.9, 9.26], [-0.85, 3.4, 10.16], [0.85, 5.89, 11.02], [-2.55, 3.39, 11.92], [-0.85, 2.37, 13.41], [-0.85, 4.4, 13.43], [0.85, 6.02, 16.47], [-2.55, 3.06, 16.49], [-0.85, 2.03, 17.98], [-0.85, 4.53, 18.88], [-2.55, 2.03, 19.76], [-2.55, 4.53, 20.65], [-0.85, 3.51, 22.14], [2.55, 5.53, 22.17], [-2.55, 2.17, 25.2], [-2.55, 4.2, 25.23], [-0.85, 3.17, 26.72], [-0.85, 0.68, 27.65], [-2.57, 3.19, 28.46], [0.87, 5.63, 29.43], [-0.86, 4.57, 30.87], [-0.9, 2.12, 30.72], [1.24, 5.71, 52.49], [-4.15, 5.25, 52.47], [1.87, 2.51, 51.29], [0.08, 7.58, 51.48], [3.37, 5.22, 51.47], [0.14, 4.09, 51.55], [-3.48, 6.27, 51.15], [-1.8, 5.37, 51.22], [-4.04, 5.48, 49.63], [-2.46, 7.82, 50.6], [-0.98, 2.44, 49.88], [0.9, 5.09, 49.68], [0.08, 7.42, 48.51], [1.55, 2.66, 48.38], [-1.63, 5.01, 48.36], [-1.75, 8.8, 48.48], [1.67, 6.33, 48.49], [3.29, 5.28, 48.41], [0.9, 5.22, 47.08], [-1.0, 2.52, 47.11], [-2.65, 7.43, 46.88], [-4.15, 5.15, 46.85], [1.78, 2.41, 45.56], [-0.03, 7.55, 45.52], [3.38, 5.11, 45.51], [-0.03, 3.83, 45.51], [-3.43, 6.33, 45.51], [-1.82, 5.26, 45.45], [-4.2, 5.22, 44.14], [-2.7, 7.51, 44.17], [-0.95, 2.44, 43.94], [0.95, 5.14, 43.91], [0.08, 7.4, 42.63], [1.67, 2.56, 42.58], [-1.72, 5.1, 42.57], [-1.73, 8.82, 42.57], [1.68, 6.33, 42.57], [3.28, 5.25, 42.51], [0.9, 5.22, 41.2], [-1.0, 2.52, 41.23], [-2.65, 7.43, 41.0], [-4.15, 5.14, 40.97], [1.78, 2.41, 39.69], [-0.03, 7.55, 39.64], [3.38, 5.1, 39.63], [-0.03, 3.83, 39.63], [-3.43, 6.32, 39.63], [-1.82, 5.25, 39.57], [-4.2, 5.22, 38.26], [-2.7, 7.5, 38.29], [-0.95, 2.44, 38.07], [0.95, 5.14, 38.03], [0.09, 7.38, 36.73], [1.58, 2.63, 36.81], [-1.61, 4.97, 36.78], [-1.7, 8.82, 36.7], [1.69, 6.32, 36.64], [3.27, 5.23, 36.65], [0.94, 5.22, 35.24], [-0.95, 2.53, 35.36], [-2.85, 7.06, 35.71], [-4.36, 4.84, 34.74], [1.79, 2.31, 34.03], [0.05, 7.64, 33.67], [3.47, 5.1, 33.72], [-0.01, 3.77, 33.59], [-3.33, 6.42, 34.11], [-1.92, 5.16, 33.93], [-2.51, 7.66, 33.11], [-1.04, 2.04, 32.35]], "largest_force_eV_per_A": 0.068}, "notes_on_the_results": {"warnings": ["Ba₂CaWO₆'s bare levels, and so the dipole, are those of its partly filled plane, and may be far from a real surface's. So may the line-up, where the crystals hardly bond.", "The crystals have begun to react or mix, and the values include that. These atoms have lost at least half of their shortest bonds to their own crystal, and are bonded to the other: 1 S of TiS₃ (from S to Ba)."]}, "run_times": ["structure search with the learned potential PET-MAD and D3 (142 atoms): 456 s on 16 vCPUs (AMD EPYC).", "r²SCAN+rVV10 potentials and edges of a bulk crystal in our DFT code, 2 runs (8 to 10 atoms): 4 to 16 s each on 16 vCPUs (AMD EPYC, Intel Xeon).", "HSE06 band edges of a bulk crystal in our DFT code, 2 runs (8 to 10 atoms): 6 to 11 s each on 16 vCPUs (AMD EPYC).", "r²SCAN+rVV10 relaxation of a slab in our DFT code, 6 runs (70 to 142 atoms): 53 to 3,133 s each on 16 vCPUs (AMD EPYC).", "r²SCAN+rVV10 single point of a slab in our DFT code, 5 runs (70 to 142 atoms): 37 to 420 s each on 16 vCPUs (AMD EPYC, Intel Xeon)."]}